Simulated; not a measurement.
{"subject": "Diffusion of Ti's own atoms along the (10-11)[1-210] symmetric tilt boundary of Ti (hcp)", "series": ["Solutes and the host's own atoms diffusing along the (10-11)[1-210] symmetric tilt boundary of Ti (hcp), in which the moving element changes", "Diffusion of the host's own atoms along grain boundaries of Ti (hcp), in which the boundary changes", "Diffusion of the host's own atoms along the (10-11)[1-210] symmetric tilt boundary of metals, in which the host changes"], "method": "Plane-wave PAW r²SCAN, at a cutoff of 360 eV, with no spin–orbit coupling, zero-point energy, tunnelling or entropy. The periodic cell has 120 sites and one defect, 9.0 Å from its images. Its size is fixed, as are the atoms at its second boundary, 13.5 Å away. The perfect crystal's cell has 96 sites, and meshes that are about as dense. A learned potential proposed the defect's forms and the hops between them, some of several atoms at once, within about 4.5 Å of the boundary. An optimiser of ours then relaxed on r²SCAN's forces the forms that might be lowest, and the forms and saddles of the lowest routes, aiming at 0.03 eV/Å, on 5 k-points and with a Gaussian smearing of 0.25 eV. Those runs had no spin. Each relaxed hop was traced from end to end, in steps that move no atom by more than about 1 Å, so a short one may have no points but its ends and its top. No frequencies were calculated. Each energy is a single point on 25 k-points, with a search for lower electronic states, extrapolated from a smearing of 0.15 eV. There the program solves a few k-points and interpolates to the rest, and the search's trials take a coarser mesh. The other methods are such single points on r²SCAN's deciding structures, on 25 k-points, scaled to their own volume of Ti: PBEsol (330 eV, lengths × 0.9884) and RPBE (330 eV, lengths × 1.0113). Lengths, charges and moments are r²SCAN's. A route is a chain of hops that carries the defect on without end, at least partly along the named direction, and its migration barrier is its highest point over that defect's lowest form. An activation energy adds the cost of forming that defect, with the host's atoms taken from or given to the perfect crystal.", "known_errors": "In random cases without a gap, a second search, twice as hard and on another potential, changed the easiest direction's value by 0.03 eV on average (2% of the mean value), and by over 0.1 eV in 4 of 32, and the other direction's by 0.02 eV on average (1% of the mean value), and by over 0.1 eV in 3 of 32. In tests, mostly of metals' grain boundaries, a new search in a cell of about twice the area changed the easiest direction's value by 0.15 eV on average (8% of the mean value), and by over 0.1 eV in 7 of 12, and the other direction's by 0.13 eV on average (6% of the mean value), and by over 0.1 eV in 3 of 11. One ordered boundary or interface at 0 K isn't a real one, which is more disordered and has many routes.", "lab_check": "This sort missed its lab check, of activation energies in metals. Differences between guests in one metal were off by 0.41 eV, or 148% of their measured size. Differences between metals' self-diffusion were off by 0.50 eV, or 54% of their measured size. Most guests' measurements are of the triple product, which includes segregation, and were compared with the route's top over the guest in the perfect crystal. The median of three of our higher-energy boundaries stood for a polycrystal. Each was taken in its easiest direction, though a real polycrystal needs the harder ones too.", "clean_boundary": {"method": "r²SCAN", "crystal": "hcp", "disorientation_deg": 57.44, "energy_J_m2": 0.133, "excess_volume_A": 0.09, "work_of_separation_J_m2": 3.79, "roomiest_hole_radius_A": 2.05, "roomiest_hole_radius_in_the_bulk_A": 2.05, "repeat_in_coincidence_cells": 1, "found_by": "A search of 2,821 trials on interatomic potentials, ranked by the learned PET-MAD, varied the grains' slide, the boundary's number of atoms and its repeat, at the crystal's composition. r²SCAN relaxed the lowest candidates, and this is the lowest of those that ended soundly, or the simplest that ties with it."}, "doubts": ["Some of these results are doubtful; see the notes after them."], "in_the_perfect_crystal": [{"defect": "the Ti vacancy", "searched": {"PET-MAD": {"starts": 5, "forms": 1, "paths": 2}, "r²SCAN": {"forms": 1, "paths": 1}}, "forms": [{"form": "A", "emptiest_Ti_site_before_it_was_emptied": {"neighbours_A": {"Ti": [2.87, 2.87, 2.87, 2.87, 2.87, 2.87, 2.94, 2.94, 2.94, 2.94, 2.94, 2.94]}, "next_atom_beyond_those_A": 4.11, "Voronoi_volume_A3": 17.3}, "nearest_atom_to_that_site_now_A": 2.83, "over_the_lowest_form_eV": {"r²SCAN": 0.0}}], "formation_energy_eV": {"r²SCAN": 2.34, "PBEsol": 2.16, "RPBE": 2.05}, "main_hops": [{"hop": 1, "between_forms": ["A", "A"], "atoms_that_move_A": [["Ti", 2.95]], "Ti_at_the_top": {"neighbours_A": {"Ti": [2.53, 2.76, 2.76, 2.91, 2.91, 2.93, 3.1, 3.11]}, "next_atom_beyond_those_A": 3.4, "Voronoi_volume_A3": 21.1, "moment_muB": 1.03}, "top_over_its_two_ends_eV": {"r²SCAN": [0.56, 0.56]}, "top_over_the_lowest_form_eV": {"r²SCAN": 0.56}}], "lowest_route_in_any_direction": {"hops_in_a_repeat": 1, "repeat_A": 2.94, "highest_hop": 1, "migration_barrier_eV": {"r²SCAN": 0.56, "PBEsol": 0.53, "RPBE": 0.62}}}, {"defect": "the Ti interstitial", "searched": {"PET-MAD": {"starts": 52, "forms": 7, "paths": 183}, "r²SCAN": {"forms": 7, "paths": 4, "further_tops_looked_at": 1}}, "forms": [{"form": "A", "Ti_atom_farthest_off_a_site": {"neighbours_A": {"Ti": [2.17, 2.17, 2.17]}, "next_atom_beyond_those_A": 2.9, "Voronoi_volume_A3": 13.5, "from_the_nearest_Ti_site_A": 1.69}, "host_atoms_well_off_their_sites": 1, "over_the_lowest_form_eV": {"r²SCAN": 0.0}}, {"form": "B", "Ti_atom_farthest_off_a_site": {"neighbours_A": {"Ti": [2.15, 2.34, 2.46]}, "next_atom_beyond_those_A": 2.78, "Voronoi_volume_A3": 14.9, "from_the_nearest_Ti_site_A": 1.36}, "host_atoms_well_off_their_sites": 2, "over_the_lowest_form_eV": {"r²SCAN": 0.23}}, {"form": "C", "Ti_atom_farthest_off_a_site": {"neighbours_A": {"Ti": [2.44, 2.44, 2.44, 2.44, 2.44, 2.44]}, "next_atom_beyond_those_A": 3.46, "Voronoi_volume_A3": 14.2, "from_the_nearest_Ti_site_A": 2.05}, "host_atoms_well_off_their_sites": 1, "over_the_lowest_form_eV": {"r²SCAN": 0.24}}, {"form": "D", "Ti_atom_farthest_off_a_site": {"neighbours_A": {"Ti": [2.26, 2.37, 2.46, 2.63, 2.63, 2.83, 2.96, 2.98, 2.98]}, "next_atom_beyond_those_A": 3.51, "Voronoi_volume_A3": 14.6, "from_the_nearest_Ti_site_A": 1.15}, "host_atoms_well_off_their_sites": 2, "over_the_lowest_form_eV": {"r²SCAN": 0.45}}, {"form": "E", "Ti_atom_farthest_off_a_site": {"neighbours_A": {"Ti": [2.02, 2.47, 2.47, 2.47]}, "next_atom_beyond_those_A": 3.04, "Voronoi_volume_A3": 14.7, "from_the_nearest_Ti_site_A": 1.01}, "host_atoms_well_off_their_sites": 2, "over_the_lowest_form_eV": {"r²SCAN": 0.45}}, {"form": "F", "Ti_atom_farthest_off_a_site": {"neighbours_A": {"Ti": [2.26, 2.26, 2.52, 2.52, 2.77, 2.77, 2.86, 2.86]}, "next_atom_beyond_those_A": 3.62, "Voronoi_volume_A3": 14.2, "from_the_nearest_Ti_site_A": 1.5}, "host_atoms_well_off_their_sites": 1, "over_the_lowest_form_eV": {"r²SCAN": 0.46}}, {"form": "G", "Ti_atom_farthest_off_a_site": {"neighbours_A": {"Ti": [2.29, 2.29, 2.49, 2.57, 2.74, 2.8, 2.84, 2.93]}, "next_atom_beyond_those_A": 3.5, "Voronoi_volume_A3": 14.6, "from_the_nearest_Ti_site_A": 1.28}, "host_atoms_well_off_their_sites": 2, "over_the_lowest_form_eV": {"r²SCAN": 0.48}}], "formation_energy_eV": {"r²SCAN": 2.49, "PBEsol": 2.37, "RPBE": 2.61}, "main_hops": [{"hop": 1, "between_forms": ["A", "B"], "atoms_that_move_A": [["Ti", 1.14]], "Ti_at_the_top": {"neighbours_A": {"Ti": [2.26, 2.39, 2.51, 2.65, 2.77, 2.83]}, "next_atom_beyond_those_A": 2.94, "Voronoi_volume_A3": 15.4, "moment_muB": 0.4}, "top_over_its_two_ends_eV": {"r²SCAN": [0.36, 0.13]}, "top_over_the_lowest_form_eV": {"r²SCAN": 0.36}}], "lowest_route_in_any_direction": {"hops_in_a_repeat": 2, "repeat_A": 2.94, "highest_hop": 1, "migration_barrier_eV": {"r²SCAN": 0.36, "PBEsol": 0.28, "RPBE": 0.31}}}], "at_the_boundary": [{"defect": "the Ti vacancy", "searched": {"PET-MAD": {"starts": 25, "forms": 9, "paths": 57}, "r²SCAN": {"forms": 6, "paths": 3, "further_tops_looked_at": 6}}, "forms": [{"form": "A", "emptiest_Ti_site_before_it_was_emptied": {"height_A": 0.0, "neighbours_A": {"Ti": [2.71, 2.71, 2.81, 2.87, 2.87, 2.87, 2.87, 2.89, 2.89, 2.94, 2.94]}, "next_atom_beyond_those_A": 4.0, "Voronoi_volume_A3": 16.8}, "nearest_atom_to_that_site_now_A": 1.47, "host_atoms_well_off_their_sites": 1, "over_the_lowest_form_eV": {"r²SCAN": 0.0}}, {"form": "B", "emptiest_Ti_site_before_it_was_emptied": {"height_A": 0.0, "neighbours_A": {"Ti": [2.71, 2.71, 2.81, 2.87, 2.87, 2.87, 2.87, 2.89, 2.89, 2.94, 2.94]}, "next_atom_beyond_those_A": 4.0, "Voronoi_volume_A3": 16.8}, "nearest_atom_to_that_site_now_A": 2.27, "over_the_lowest_form_eV": {"r²SCAN": 0.11}}, {"form": "C", "emptiest_Ti_site_before_it_was_emptied": {"height_A": 0.0, "neighbours_A": {"Ti": [2.71, 2.71, 2.81, 2.87, 2.87, 2.87, 2.87, 2.89, 2.89, 2.94, 2.94]}, "next_atom_beyond_those_A": 4.0, "Voronoi_volume_A3": 16.8}, "nearest_atom_to_that_site_now_A": 1.62, "host_atoms_well_off_their_sites": 2, "over_the_lowest_form_eV": {"r²SCAN": 0.28}}, {"form": "D", "emptiest_Ti_site_before_it_was_emptied": {"height_A": 2.11, "neighbours_A": {"Ti": [2.8, 2.85, 2.87, 2.87, 2.92, 2.92, 2.93, 2.93, 2.94, 2.94, 2.98, 2.98]}, "next_atom_beyond_those_A": 4.06, "Voronoi_volume_A3": 17.4}, "nearest_atom_to_that_site_now_A": 2.61, "over_the_lowest_form_eV": {"r²SCAN": 0.9}}, {"form": "E", "emptiest_Ti_site_before_it_was_emptied": {"height_A": 4.66, "neighbours_A": {"Ti": [2.84, 2.85, 2.88, 2.88, 2.89, 2.89, 2.94, 2.94, 2.95, 2.95, 2.95, 2.95]}, "next_atom_beyond_those_A": 4.08, "Voronoi_volume_A3": 17.4}, "nearest_atom_to_that_site_now_A": 2.73, "over_the_lowest_form_eV": {"r²SCAN": 0.92}}, {"form": "F", "emptiest_Ti_site_before_it_was_emptied": {"height_A": 4.33, "neighbours_A": {"Ti": [2.84, 2.85, 2.88, 2.88, 2.89, 2.89, 2.93, 2.93, 2.94, 2.94, 2.94, 2.94]}, "next_atom_beyond_those_A": 4.08, "Voronoi_volume_A3": 17.3}, "nearest_atom_to_that_site_now_A": 2.69, "over_the_lowest_form_eV": {"r²SCAN": 0.93}}], "formation_energy_eV": {"r²SCAN": 1.43, "PBEsol": 1.3, "RPBE": 1.33}, "main_hops": [{"hop": 1, "between_forms": ["A", "B"], "atoms_that_move_A": [["Ti", 1.36]], "Ti_at_the_top": {"height_A": 0.0, "neighbours_A": {"Ti": [2.67, 2.67, 2.78, 2.78, 2.8, 2.85, 3.09, 3.09, 3.2, 3.2, 3.2, 3.28]}, "next_atom_beyond_those_A": 3.62, "Voronoi_volume_A3": 18.2, "moment_muB": 0.68}, "top_over_its_two_ends_eV": {"r²SCAN": [0.27, 0.16]}, "top_over_the_lowest_form_eV": {"r²SCAN": 0.27}}, {"hop": 2, "between_forms": ["B", "D"], "atoms_that_move_A": [["Ti", 2.88]], "Ti_at_the_top": {"height_A": 0.93, "neighbours_A": {"Ti": [2.5, 2.63, 2.72, 2.84, 2.99, 3.05, 3.07]}, "next_atom_beyond_those_A": 3.3, "Voronoi_volume_A3": 20.1, "moment_muB": 0.88}, "top_over_its_two_ends_eV": {"r²SCAN": [0.99, 0.21]}, "top_over_the_lowest_form_eV": {"r²SCAN": 1.1}}, {"hop": 3, "between_forms": ["D", "B"], "atoms_that_move_A": [["Ti", 2.54], ["Ti", 2.18]], "Ti_at_the_top": {"height_A": 2.19, "neighbours_A": {"Ti": [2.75, 2.75, 2.8, 2.8]}, "next_atom_beyond_those_A": 3.19, "Voronoi_volume_A3": 22.0, "moment_muB": 1.04}, "top_over_its_two_ends_eV": {"r²SCAN": [0.33, 1.12]}, "top_over_the_lowest_form_eV": {"r²SCAN": 1.23}}], "lowest_route_along_[1-210]": {"hops_in_a_repeat": 2, "repeat_A": {"[1-210]": 2.94, "[10-1-2]": 0.0}, "highest_hop": 1, "migration_barrier_eV": {"r²SCAN": 0.27, "PBEsol": 0.29, "RPBE": 0.26}}, "lowest_route_along_[10-1-2]": {"hops_in_a_repeat": 2, "repeat_A": {"[1-210]": 1.47, "[10-1-2]": 5.29}, "highest_hop": 3, "migration_barrier_eV": {"r²SCAN": 1.23, "PBEsol": 1.2, "RPBE": 1.11}}}, {"defect": "the Ti interstitial", "searched": {"PET-MAD": {"starts": 76, "forms": 12, "paths": 502}, "r²SCAN": {"forms": 9, "paths": 5, "further_tops_looked_at": 31}}, "forms": [{"form": "A", "Ti_atom_farthest_off_a_site": {"height_A": 1.59, "neighbours_A": {"Ti": [2.24, 2.24, 2.39]}, "next_atom_beyond_those_A": 2.79, "Voronoi_volume_A3": 14.2, "from_the_nearest_Ti_site_A": 1.76}, "host_atoms_well_off_their_sites": 1, "over_the_lowest_form_eV": {"r²SCAN": 0.0}}, {"form": "B", "Ti_atom_farthest_off_a_site": {"height_A": 1.94, "neighbours_A": {"Ti": [2.22, 2.48, 2.57, 2.77, 2.8, 2.83, 2.84, 2.88, 2.94]}, "next_atom_beyond_those_A": 3.1, "Voronoi_volume_A3": 15.3, "from_the_nearest_Ti_site_A": 1.36}, "host_atoms_well_off_their_sites": 2, "over_the_lowest_form_eV": {"r²SCAN": 0.15}}, {"form": "C", "Ti_atom_farthest_off_a_site": {"height_A": 0.0, "neighbours_A": {"Ti": [2.33, 2.46, 2.56, 2.56, 2.77, 2.77, 2.82, 3.04, 3.04]}, "next_atom_beyond_those_A": 3.35, "Voronoi_volume_A3": 15.0, "from_the_nearest_Ti_site_A": 1.24, "moment_muB": -0.16}, "host_atoms_well_off_their_sites": 2, "over_the_lowest_form_eV": {"r²SCAN": 0.19}}, {"form": "D", "Ti_atom_farthest_off_a_site": {"height_A": 3.8, "neighbours_A": {"Ti": [2.21, 2.21, 2.29]}, "next_atom_beyond_those_A": 2.84, "Voronoi_volume_A3": 13.9, "from_the_nearest_Ti_site_A": 1.64, "moment_muB": 0.0}, "host_atoms_well_off_their_sites": 1, "over_the_lowest_form_eV": {"r²SCAN": 0.24}}, {"form": "E", "Ti_atom_farthest_off_a_site": {"height_A": 4.12, "neighbours_A": {"Ti": [2.2, 2.45, 2.5]}, "next_atom_beyond_those_A": 2.78, "Voronoi_volume_A3": 15.3, "from_the_nearest_Ti_site_A": 1.38}, "host_atoms_well_off_their_sites": 2, "over_the_lowest_form_eV": {"r²SCAN": 0.37}}, {"form": "F", "Ti_atom_farthest_off_a_site": {"height_A": 1.57, "neighbours_A": {"Ti": [2.07, 2.43, 2.6, 2.6]}, "next_atom_beyond_those_A": 2.95, "Voronoi_volume_A3": 15.2, "from_the_nearest_Ti_site_A": 1.05, "moment_muB": 0.22}, "host_atoms_well_off_their_sites": 2, "over_the_lowest_form_eV": {"r²SCAN": 0.44}}, {"form": "G", "Ti_atom_farthest_off_a_site": {"height_A": 2.54, "neighbours_A": {"Ti": [2.2, 2.39, 2.49]}, "next_atom_beyond_those_A": 2.8, "Voronoi_volume_A3": 15.1, "from_the_nearest_Ti_site_A": 1.33}, "host_atoms_well_off_their_sites": 2, "over_the_lowest_form_eV": {"r²SCAN": 0.56}}], "formation_energy_eV": {"r²SCAN": 1.89, "PBEsol": 1.79, "RPBE": 1.94}, "main_hops": [{"hop": 1, "between_forms": ["A", "B"], "atoms_that_move_A": [["Ti", 1.12]], "Ti_at_the_top": {"height_A": 2.1, "neighbours_A": {"Ti": [2.31, 2.45, 2.7, 2.72, 2.74, 2.79, 2.95, 2.95]}, "next_atom_beyond_those_A": 3.02, "Voronoi_volume_A3": 15.8, "moment_muB": 0.46}, "top_over_its_two_ends_eV": {"r²SCAN": [0.25, 0.09]}, "top_over_the_lowest_form_eV": {"r²SCAN": 0.25}}, {"hop": 2, "between_forms": ["A", "D"], "atoms_that_move_A": [["Ti", 1.5], ["Ti", 1.48]], "Ti_at_the_top": {"height_A": 1.77, "neighbours_A": {"Ti": [2.48, 2.5, 2.51, 2.6, 2.69, 2.85, 2.97, 3.07, 3.11, 3.13]}, "next_atom_beyond_those_A": 3.62, "Voronoi_volume_A3": 15.9, "moment_muB": 0.64}, "top_over_its_two_ends_eV": {"r²SCAN": [0.53, 0.3]}, "top_over_the_lowest_form_eV": {"r²SCAN": 0.53}}, {"hop": 3, "between_forms": ["A", "D"], "atoms_that_move_A": [["Ti", 2.73], ["Ti", 2.72]], "Ti_at_the_top": {"height_A": 2.88, "neighbours_A": {"Ti": [2.22, 2.37, 2.52, 2.67, 2.77, 2.85]}, "next_atom_beyond_those_A": 2.93, "Voronoi_volume_A3": 15.1, "moment_muB": 0.56}, "top_over_its_two_ends_eV": {"r²SCAN": [0.71, 0.48]}, "top_over_the_lowest_form_eV": {"r²SCAN": 0.71}}], "lowest_route_along_[1-210]": {"hops_in_a_repeat": 2, "repeat_A": {"[1-210]": 2.94, "[10-1-2]": 0.0}, "highest_hop": 1, "migration_barrier_eV": {"r²SCAN": 0.25, "PBEsol": 0.22, "RPBE": 0.21}}, "lowest_route_along_[10-1-2]": {"hops_in_a_repeat": 2, "repeat_A": {"[1-210]": 1.47, "[10-1-2]": 5.29}, "highest_hop": 3, "migration_barrier_eV": {"r²SCAN": 0.71, "PBEsol": 0.66, "RPBE": 0.68}}}], "result": {"in the perfect crystal": {"carried_in_r²SCAN_by": "the Ti interstitial", "activation_energy_eV": {"r²SCAN": 2.85, "PBEsol": 2.65, "RPBE": 2.68}}, "along [1-210]": {"carried_in_r²SCAN_by": "the Ti vacancy", "activation_energy_eV": {"r²SCAN": 1.71, "PBEsol": 1.59, "RPBE": 1.59}}, "along [10-1-2]": {"carried_in_r²SCAN_by": "the Ti interstitial", "activation_energy_eV": {"r²SCAN": 2.61, "PBEsol": 2.46, "RPBE": 2.44}}, "easiest_direction_less_the_perfect_crystal_eV": {"r²SCAN": -1.15, "PBEsol": -1.05, "RPBE": -1.09}, "agreement": "The methods agree on the sign. In r²SCAN, PBEsol and RPBE the activation energy is lower along the boundary. They span 0.10 eV, or 9% of the largest.", "log10_rates": {"about": "The common logarithm of (kT/h) exp(−E/kT), per second, with that activation energy as E. The prefactor is assumed, and entropies and correlation are left out, so it may be off by a few powers of ten.", "at_100_C": {"easiest direction": {"r²SCAN": -10.2, "PBEsol": -8.6, "RPBE": -8.6, "spread": 1.6}, "perfect crystal": {"r²SCAN": -25.6, "PBEsol": -22.9, "RPBE": -23.3, "spread": 2.7}}, "at_400_C": {"easiest direction": {"r²SCAN": 0.3, "PBEsol": 1.2, "RPBE": 1.2, "spread": 0.9}, "perfect crystal": {"r²SCAN": -8.2, "PBEsol": -6.7, "RPBE": -6.9, "spread": 1.5}}}}, "structures": {"of": "the Ti vacancy, at the boundary, relaxed in r²SCAN", "cell_A": [[7.3393, -5.2894, 0.0], [7.3393, 5.2894, 0.0], [0.0, 0.0, 26.9414]], "boundary_at_z_A": 13.47, "symbols": "Ti Ti Ti Ti Ti Ti Ti Ti Ti Ti Ti Ti Ti Ti Ti Ti Ti Ti Ti Ti Ti Ti Ti Ti Ti Ti Ti Ti Ti Ti Ti Ti Ti Ti Ti Ti Ti Ti Ti Ti Ti Ti Ti Ti Ti Ti Ti Ti Ti Ti Ti Ti Ti Ti Ti Ti Ti Ti Ti Ti Ti Ti Ti Ti Ti Ti Ti Ti Ti Ti Ti Ti Ti Ti Ti Ti Ti Ti Ti Ti Ti Ti Ti Ti Ti Ti Ti Ti Ti Ti Ti Ti Ti Ti Ti Ti Ti Ti Ti Ti Ti Ti Ti Ti Ti Ti Ti Ti Ti Ti Ti Ti Ti Ti Ti Ti Ti Ti Ti", "lowest_form_A": [[1.47, 2.96, 0.0], [1.47, 0.16, 0.0], [4.4, 2.96, 0.0], [4.4, 0.16, 0.0], [7.34, 2.96, 0.0], [7.34, 0.16, 0.0], [10.28, 2.96, 0.0], [10.28, 0.16, 0.0], [13.21, 2.96, 0.0], [13.21, 0.16, 0.0], [0.0, 1.44, 2.12], [0.0, 4.22, 2.43], [1.47, 2.65, 4.37], [-0.01, 0.18, 4.69], [0.0, 3.89, 6.6], [1.48, 1.42, 6.95], [1.45, 5.11, 8.9], [-0.02, 2.65, 9.14], [1.42, 1.16, 11.08], [1.47, 3.96, 11.51], [-0.02, 2.51, 13.47], [1.47, 3.96, 15.43], [1.42, 1.16, 15.86], [-0.02, 2.65, 17.8], [1.45, 5.11, 18.04], [1.49, 1.42, 19.99], [0.0, 3.89, 20.34], [-0.01, 0.18, 22.25], [1.47, 2.64, 22.58], [0.0, 4.22, 24.51], [0.0, 1.44, 24.82], [2.94, 1.45, 2.11], [2.93, 4.22, 2.43], [4.4, 2.66, 4.36], [2.94, 0.17, 4.66], [2.92, 3.89, 6.61], [4.38, 1.42, 6.93], [4.4, 5.11, 8.83], [2.98, 2.63, 9.18], [4.42, 1.06, 11.26], [4.34, 3.85, 11.4], [2.95, 2.28, 13.47], [2.96, 5.17, 13.47], [4.34, 3.85, 15.54], [4.42, 1.06, 15.68], [2.98, 2.63, 17.76], [4.4, 5.11, 18.11], [4.38, 1.42, 20.01], [2.92, 3.89, 20.33], [2.94, 0.17, 22.28], [4.4, 2.66, 22.58], [2.93, 4.22, 24.51], [2.94, 1.45, 24.83], [5.87, 1.44, 2.12], [5.87, 4.22, 2.43], [7.34, 2.66, 4.36], [5.87, 0.19, 4.69], [5.87, 3.87, 6.62], [7.36, 1.42, 6.93], [7.34, 5.11, 8.83], [5.87, 2.66, 9.25], [7.32, 1.06, 11.26], [7.4, 3.85, 11.4], [5.87, 2.55, 13.47], [5.87, 5.31, 13.47], [7.4, 3.85, 15.54], [7.32, 1.06, 15.68], [5.87, 2.66, 17.69], [7.34, 5.11, 18.11], [7.36, 1.42, 20.01], [5.87, 3.87, 20.32], [5.87, 0.19, 22.25], [7.34, 2.66, 22.58], [5.87, 4.22, 24.51], [5.87, 1.44, 24.82], [8.81, 1.45, 2.11], [8.81, 4.22, 2.43], [10.27, 2.65, 4.37], [8.8, 0.17, 4.66], [8.83, 3.89, 6.61], [10.26, 1.42, 6.95], [10.29, 5.11, 8.9], [8.76, 2.63, 9.18], [10.32, 1.16, 11.08], [10.27, 3.96, 11.51], [8.79, 2.28, 13.47], [8.78, 5.17, 13.47], [10.27, 3.96, 15.43], [10.32, 1.16, 15.86], [8.76, 2.63, 17.76], [10.29, 5.11, 18.04], [10.26, 1.42, 19.99], [8.83, 3.89, 20.33], [8.8, 0.17, 22.28], [10.27, 2.65, 22.58], [8.81, 4.22, 24.51], [8.81, 1.45, 24.83], [11.74, 1.44, 2.12], [11.74, 4.22, 2.43], [13.21, 2.66, 4.35], [11.75, 0.18, 4.69], [11.74, 3.88, 6.6], [13.21, 1.4, 6.91], [13.21, 5.17, 8.82], [11.76, 2.65, 9.14], [13.21, 1.04, 11.03], [13.21, 3.8, 11.23], [11.76, 2.51, 13.47], [13.21, 5.07, 13.47], [13.21, 3.8, 15.71], [13.21, 1.04, 15.91], [11.76, 2.65, 17.8], [13.21, 5.17, 18.12], [13.21, 1.4, 20.03], [11.74, 3.88, 20.34], [11.75, 0.18, 22.25], [13.21, 2.66, 22.59], [11.74, 4.22, 24.51], [11.74, 1.44, 24.82]], "top_of_the_easiest_route_A": [[1.47, 2.96, 0.0], [1.47, 0.16, 0.0], [4.4, 2.96, 0.0], [4.4, 0.16, 0.0], [7.34, 2.96, 0.0], [7.34, 0.16, 0.0], [10.28, 2.96, 0.0], [10.28, 0.16, 0.0], [13.21, 2.96, 0.0], [13.21, 0.16, 0.0], [0.0, 1.44, 2.12], [0.0, 4.22, 2.42], [1.46, 2.65, 4.36], [-0.0, 0.18, 4.69], [0.0, 3.87, 6.6], [1.49, 1.41, 6.93], [1.43, 5.14, 8.87], [0.0, 2.66, 9.15], [1.41, 1.12, 11.06], [1.55, 3.88, 11.39], [-0.02, 2.74, 13.47], [1.56, 3.88, 15.55], [1.41, 1.12, 15.88], [0.0, 2.66, 17.79], [1.43, 5.14, 18.07], [1.49, 1.41, 20.01], [0.0, 3.87, 20.34], [-0.0, 0.18, 22.25], [1.47, 2.65, 22.59], [0.0, 4.22, 24.52], [0.0, 1.44, 24.82], [2.94, 1.45, 2.11], [2.94, 4.23, 2.44], [4.4, 2.65, 4.36], [2.93, 0.18, 4.66], [2.92, 3.9, 6.59], [4.38, 1.44, 6.95], [4.39, 5.1, 8.84], [2.93, 2.65, 9.15], [4.4, 1.12, 11.1], [4.39, 3.91, 11.43], [2.97, 2.25, 13.47], [2.88, 5.14, 13.47], [4.39, 3.91, 15.51], [4.4, 1.12, 15.84], [2.93, 2.65, 17.79], [4.39, 5.1, 18.1], [4.38, 1.43, 19.99], [2.92, 3.9, 20.35], [2.93, 0.18, 22.28], [4.4, 2.65, 22.58], [2.94, 4.23, 24.51], [2.94, 1.45, 24.83], [5.87, 1.44, 2.12], [5.87, 4.22, 2.43], [7.34, 2.66, 4.34], [5.88, 0.18, 4.69], [5.86, 3.88, 6.61], [7.35, 1.43, 6.9], [7.34, 5.11, 8.84], [5.92, 2.65, 9.22], [7.31, 0.92, 11.46], [7.39, 3.8, 11.4], [5.88, 2.52, 13.47], [5.96, 5.29, 13.47], [7.39, 3.8, 15.54], [7.32, 0.92, 15.48], [5.92, 2.65, 17.72], [7.34, 5.11, 18.1], [7.35, 1.43, 20.04], [5.86, 3.88, 20.33], [5.88, 0.18, 22.25], [7.34, 2.66, 22.6], [5.87, 4.22, 24.51], [5.87, 1.44, 24.82], [8.81, 1.44, 2.12], [8.81, 4.22, 2.43], [10.27, 2.65, 4.37], [8.8, 0.18, 4.67], [8.82, 3.89, 6.61], [10.27, 1.43, 6.96], [10.28, 5.1, 8.88], [8.75, 2.64, 9.2], [10.29, 1.14, 11.07], [10.32, 3.97, 11.52], [8.82, 2.35, 13.47], [8.79, 5.19, 13.47], [10.32, 3.97, 15.42], [10.29, 1.14, 15.87], [8.75, 2.63, 17.74], [10.28, 5.09, 18.06], [10.27, 1.43, 19.98], [8.82, 3.89, 20.33], [8.8, 0.18, 22.27], [10.27, 2.64, 22.58], [8.81, 4.22, 24.51], [8.81, 1.44, 24.83], [11.74, 1.45, 2.12], [11.74, 4.23, 2.43], [13.21, 2.66, 4.35], [11.75, 0.18, 4.68], [11.74, 3.9, 6.59], [13.19, 1.41, 6.92], [13.23, 5.16, 8.81], [11.76, 2.64, 9.13], [13.23, 1.06, 11.03], [13.14, 3.82, 11.26], [11.75, 2.36, 13.47], [12.41, 5.13, 13.47], [13.14, 3.82, 15.68], [13.23, 1.06, 15.91], [11.76, 2.64, 17.82], [13.23, 5.16, 18.13], [13.19, 1.41, 20.02], [11.74, 3.9, 20.36], [11.75, 0.18, 22.27], [13.21, 2.66, 22.59], [11.74, 4.22, 24.51], [11.74, 1.44, 24.82]]}, "notes_on_the_results": {"doubts": ["For the Ti vacancy, at the boundary: the final single point at its highest point along [10-1-2] is magnetic, which lowers it by 0.09 eV in r²SCAN, and it wasn't relaxed in that state.", "For the Ti vacancy, in the perfect crystal: the final single point at its highest point in any direction is magnetic, which lowers it by 0.09 eV in r²SCAN, and it wasn't relaxed in that state."]}, "run_times": ["search for forms and paths on the learned potential PET-MAD, 2 runs (119 to 121 atoms): 670 to 2,601 s each on 16 vCPUs (AMD EPYC, Intel Xeon).", "r²SCAN relaxations of forms, paths and saddles in the DFT code, 43 runs (95 to 121 atoms): 152 to 6,678 s each on 8 vCPUs (AMD EPYC).", "search for forms and paths on the learned potential PET-MAD, 21 runs (95 to 121 atoms): 2 to 1,581 s each on 8 vCPUs (AMD EPYC, Intel Xeon).", "r²SCAN single point, with a search for lower electronic states, in the DFT code, 5 runs (119 to 120 atoms): 40 to 68 s each on one H100.", "r²SCAN single point, with a search for lower electronic states, in the DFT code, 15 runs (119 to 121 atoms): 46 to 119 s each on one H200.", "PBEsol stresses of the perfect crystal, for its lattice, in the DFT code (2 atoms): 13 s on 16 vCPUs (AMD EPYC).", "PBEsol single point, with a search for lower electronic states, in the DFT code, 6 runs (119 to 121 atoms): 18 to 23 s each on one H200.", "PBEsol single point, with a search for lower electronic states, in the DFT code (119 atoms): 22 s on one H100.", "RPBE stresses of the perfect crystal, for its lattice, in the DFT code (2 atoms): 15 s on 16 vCPUs (AMD EPYC).", "RPBE single point, with a search for lower electronic states, in the DFT code, 3 runs (119 atoms): 23 to 28 s each on one H100.", "RPBE single point, with a search for lower electronic states, in the DFT code, 4 runs (120 to 121 atoms): 19 to 30 s each on one H200.", "r²SCAN single point, with a search for lower electronic states, in the DFT code, 11 runs (95 to 97 atoms): 646 to 3,050 s each on 8 vCPUs (AMD EPYC).", "PBEsol single point, with a search for lower electronic states, in the DFT code, 5 runs (95 to 97 atoms): 270 to 423 s each on 8 vCPUs (AMD EPYC).", "RPBE single point, with a search for lower electronic states, in the DFT code, 5 runs (95 to 97 atoms): 288 to 485 s each on 8 vCPUs (AMD EPYC)."]}